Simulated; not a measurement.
{"material": "amorphous Si₈₅Mg₁₅ oxide", "family": "silicate, aluminate and oxynitride glasses", "design": {"Al": 0, "Mg": 15, "Sr": 0, "La": 0, "Y": 0, "Sc": 0, "Ta": 0, "Ti": 0, "nitrogen": 0}, "nominal_atomic_percent": {"Si": 29.82, "Mg": 5.26, "O": 64.91}, "method": "One small cell of this glass, which a learned potential quenched from the melt. r²SCAN in the DFT code relaxed the atoms without spin, in a cell whose volume the potential had set, and HSE06 was run on the result. A gap lies between a cell's highest filled and lowest empty levels at Γ, so tail and defect states count. The formation energy is from the elements' crystals and O₂ and N₂ molecules, with no correction. The quench is many orders of magnitude faster than any real melt's, and the glass has no hydrogen or pores, so a deposited film may be denser or lighter. This composition may crystallise or unmix when it is really melted.", "check_against_measurements": "None of these values has been checked against measurements.", "atoms_in_the_cell": {"Mg": 4, "O": 52, "Si": 24}, "shows_crystalline_order": false, "formation_energy_ev_per_atom": -2.899, "r2scan_gap_ev": 4.155, "hse06_gap_ev": 5.225, "relaxation": {"converged": true, "steps": 6, "energy_change_ev": -0.112, "largest_force_left_ev_per_angstrom": 0.025}, "structure_from_the_learned_potential": {"cubic_cell_side_angstrom": 10.555, "positions_angstrom": {"Mg": [[8.413, 9.03, 3.383], [0.948, 1.962, 2.651], [7.37, 6.599, 2.191], [7.028, 3.786, 1.465]], "O": [[1.682, 4.008, 0.346], [0.013, 0.514, 3.306], [0.248, 1.461, 9.506], [10.448, 5.087, 2.03], [7.686, 0.155, 3.593], [10.31, 8.712, 4.432], [8.428, 9.062, 7.287], [1.563, 3.833, 3.491], [0.282, 6.123, 4.402], [2.764, 2.22, 4.997], [5.375, 4.92, 6.628], [2.056, 7.81, 3.521], [4.725, 6.609, 4.739], [1.804, 1.318, 7.412], [2.884, 2.112, 9.59], [1.357, 7.622, 6.219], [3.248, 6.031, 1.922], [5.86, 5.423, 1.566], [2.517, 8.347, 0.904], [1.218, 5.467, 7.88], [4.202, 3.979, 3.283], [3.015, 4.778, 5.464], [7.214, 3.904, 8.005], [6.72, 0.191, 6.338], [7.826, 5.018, 5.651], [5.119, 9.11, 5.106], [0.098, 8.649, 10.532], [4.17, 3.784, 0.676], [10.037, 5.011, 10.05], [8.435, 1.387, 7.706], [9.731, 3.803, 7.842], [7.885, 4.834, 2.947], [3.526, 6.642, 7.181], [8.577, 8.207, 1.624], [9.533, 0.226, 5.774], [9.746, 3.771, 4.328], [4.504, 8.206, 2.683], [6.671, 2.067, 2.01], [7.354, 2.682, 4.485], [8.409, 2.553, 9.912], [9.546, 6.636, 8.04], [6.916, 7.739, 3.7], [2.524, 1.846, 1.652], [2.065, 10.167, 9.546], [1.609, 10.429, 5.317], [1.926, 7.725, 8.903], [7.092, 6.655, 7.651], [8.178, 8.26, 9.66], [9.016, 0.067, 0.34], [10.137, 2.657, 1.142], [5.362, 1.085, 4.22], [4.051, 0.459, 6.397]], "Si": [[8.269, 0.064, 6.758], [10.273, 5.229, 8.433], [6.806, 1.463, 3.471], [8.442, 2.892, 8.288], [5.351, 0.095, 5.488], [2.852, 2.85, 0.478], [4.382, 4.862, 1.884], [9.092, 8.946, 0.286], [0.1, 10.35, 4.701], [8.125, 4.077, 4.349], [0.154, 4.216, 0.713], [8.29, 7.674, 8.143], [2.99, 3.659, 4.317], [1.972, 6.88, 7.544], [0.208, 4.759, 3.59], [1.654, 8.718, 10.132], [1.763, 1.103, 9.009], [3.056, 7.614, 2.244], [6.918, 5.152, 6.988], [4.183, 5.776, 6.002], [2.567, 0.973, 6.033], [0.928, 7.568, 4.659], [9.558, 1.556, 10.533], [5.369, 7.937, 4.056]]}}, "structure_relaxed_by_dft": {"cubic_cell_side_angstrom": 10.555, "positions_angstrom": {"Mg": [[8.392, 9.003, 3.387], [0.97, 1.941, 2.657], [7.336, 6.588, 2.209], [6.852, 3.765, 1.555]], "O": [[1.696, 3.993, 0.327], [10.551, 0.525, 3.317], [0.273, 1.452, 9.525], [10.461, 5.087, 2.009], [7.661, 0.1, 3.658], [10.312, 8.732, 4.443], [8.444, 9.062, 7.288], [1.564, 3.852, 3.49], [0.268, 6.152, 4.367], [2.737, 2.211, 4.978], [5.396, 4.926, 6.617], [2.062, 7.84, 3.521], [4.709, 6.623, 4.742], [1.805, 1.327, 7.418], [2.916, 2.111, 9.587], [1.374, 7.6, 6.203], [3.178, 6.033, 1.931], [5.798, 5.462, 1.594], [2.509, 8.352, 0.894], [1.232, 5.457, 7.874], [4.179, 3.991, 3.278], [3.03, 4.767, 5.482], [7.239, 3.924, 8.011], [6.702, 0.172, 6.361], [7.84, 5.017, 5.641], [5.099, 9.133, 5.067], [0.099, 8.667, 10.511], [4.181, 3.778, 0.696], [10.042, 5.005, 10.034], [8.437, 1.394, 7.692], [9.744, 3.806, 7.817], [7.851, 4.813, 2.938], [3.539, 6.633, 7.196], [8.59, 8.198, 1.622], [9.519, 0.247, 5.772], [9.755, 3.784, 4.308], [4.508, 8.182, 2.659], [6.697, 2.01, 2.028], [7.412, 2.65, 4.498], [8.446, 2.555, 9.893], [9.567, 6.64, 8.047], [6.905, 7.718, 3.706], [2.525, 1.838, 1.644], [2.097, 10.176, 9.544], [1.6, 10.438, 5.324], [1.909, 7.729, 8.889], [7.11, 6.664, 7.643], [8.188, 8.252, 9.662], [9.018, 0.071, 0.359], [10.149, 2.642, 1.146], [5.372, 1.127, 4.243], [4.043, 0.457, 6.402]], "Si": [[8.255, 0.065, 6.753], [10.286, 5.224, 8.421], [6.829, 1.431, 3.498], [8.459, 2.89, 8.281], [5.345, 0.109, 5.485], [2.868, 2.836, 0.481], [4.324, 4.886, 1.884], [9.096, 8.948, 0.289], [0.09, 10.37, 4.707], [8.135, 4.063, 4.342], [0.17, 4.191, 0.694], [8.305, 7.681, 8.143], [2.983, 3.66, 4.316], [1.983, 6.873, 7.539], [0.216, 4.777, 3.569], [1.661, 8.737, 10.12], [1.79, 1.112, 9.016], [3.048, 7.628, 2.234], [6.939, 5.16, 6.98], [4.191, 5.775, 6.001], [2.567, 0.977, 6.041], [0.931, 7.592, 4.648], [9.571, 1.549, 10.54], [5.357, 7.943, 4.044]]}}, "run_times": ["a learned potential's quench at 7 K/ps in LAMMPS, 4 melts to a run, 4 runs (399 atoms): 3,526 to 4,240 s each on 4 vCPUs (AMD EPYC, Intel Xeon).", "a learned potential's quench of 6 small cells in LAMMPS (80 atoms): 248 s on 4 vCPUs (AMD EPYC).", "r²SCAN relaxation, 6 runs (80 to 82 atoms): 22 to 57 s each on 16 vCPUs (AMD EPYC).", "r²SCAN single point, 6 runs (80 to 82 atoms): 6 to 34 s each on 16 vCPUs (AMD EPYC, Intel Xeon).", "HSE06 single point, 6 runs (80 to 82 atoms): 16 to 47 s each on 16 vCPUs (AMD EPYC, Intel Xeon)."]}